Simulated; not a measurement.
{"formula": "Ti6BSe2", "space_group": "P-62m", "property": "orbital make-up of the electronic states", "method": {"name": "r²SCAN, with Löwdin's projections of the states", "program": "our DFT code", "known_error": "In our tests on 61 crystals, our DFT code and VASP agreed within 0.05 eV on a centre and 1 point on a share nine times in ten, but another choice of orbitals often changes a share by 10 to 60% of itself, and typically moves a centre by 0.1 eV, or by 0.3 for an early metal's d and 0.7 for a metal's p."}, "notes": ["Our DFT code projects the states on free atoms' orbitals, made orthogonal by Löwdin's method, and our own script averages over energy, so counts and shares are approximate.", "A shell's centre is the mean energy of the middle 80% of its filled states, over all its element's atoms, and its marks are the means around their 10% and 90% points. Its count includes its share of the bonds, so a formally empty shell has one too.", "Energies are from the Fermi level, and states are counted down to −17 eV. A shell may have gaps between its marks, so its centre is a mean and needn't be a level. Weight in a distant band can pull a mark far out, and the centre too.", "Densities of states are of both spins, and are converged to about 5%, except beside narrow peaks and in dips. Those at the Fermi level are averaged over about 0.1 eV, so beside a steep edge they take in its tail.", "The rest of the states lies in shells that aren't named, such as most elements' outer s, or in no orbital, as between the atoms. Most metals' empty p shells aren't projected on, so their neighbours' counts and shares take in part of that weight.", "These states are calculated without spin–orbit coupling, which would split Se 4p."], "structure": {"cell": {"a": 6.677, "c": 3.431}, "sites": [["Ti", "3f", 0.3988, 0, 0], ["Ti", "3g", 0.7658, 0, 0.5], ["B", "1a", 0, 0, 0], ["Se", "2d", "1/3", "2/3", 0.5]], "relaxed_in": "r²SCAN", "starting_structure": "a guess, made by putting other elements into another crystal's structure, and relaxing or resizing it with learned potentials"}, "values": {"filled_shells": {"Ti 3d": {"electrons_per_atom": 3.0, "centre_eV": -1.99, "lower_mark_eV": -5.9, "upper_mark_eV": -0.5}, "B 2p": {"electrons_per_atom": 2.8, "centre_eV": -3.03, "lower_mark_eV": -3.7, "upper_mark_eV": -1.8}, "Se 4p": {"electrons_per_atom": 4.5, "centre_eV": -6.24, "lower_mark_eV": -7.5, "upper_mark_eV": -4.3}}, "states_at_the_fermi_level_per_eV_per_atom": 0.77, "mean_states_per_eV_per_atom_in_ranges_from_the_fermi_level": {"−1.5 to 0 eV": 0.66, "−0.3 to 0 eV": 0.5, "0 to 0.3 eV": 1.14, "0 to 1.5 eV": 0.96}, "shares_at_the_fermi_level_percent": {"Ti 3d": 90, "Se 4p": 2, "B 2p": 2, "the rest": 7}, "states_at_the_fermi_level_per_eV_per_atom_of_its_element": {"Ti 3d": 1.05, "B 2p": 0.11, "Se 4p": 0.053}}, "ground_state": {"method": "r²SCAN", "program": "our DFT code", "energy_above_hull_meV_per_atom": 6, "magnetic_order": "none"}, "notes_on_the_results": {"notes": ["Within 1.5 eV of the Fermi level the density of states, per eV and atom and averaged over about 0.1 eV, is highest (1.50) at the lower end of that range. Within 1.5 eV of the Fermi level it is lowest (0.30) at −0.40 eV."]}, "run_times": {"this_property": ["Our DFT code, r²SCAN single point with density of states (9 atoms, 360 k-points, 2,736-point k-mesh for the density of states): 25 s on 16 vCPUs (AMD EPYC)."]}}